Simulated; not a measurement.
{"series": "Reactions of SiH2(CH3)(N(CH3)2) in the gas: exchange at Si–CH3", "what_changes": "the other molecule", "about": "These values are gathered from the members' own records, and the series may have further members that aren't given here. A pair of members is compared in the methods that have both. The methods disagree on it if two put it in opposite orders, each by more than any stated margin, and it's otherwise too close to tell if one is within that margin. Signs are counted likewise. A percentage is null where the mean size is within the margin. Agreement between methods doesn't show that they're right.", "quantities": [{"quantity": "the reaction's enthalpy at 298 K, in kJ/mol", "methods_and_checks": ["Single points in def2-TZVPD in PySCF, on ωB97X-D3(BJ) structures (or in a few cases ωB97X-V's) that the learned potential OrbMol-v2 proposed, with harmonic thermal terms. Each is one reaction of free molecules in the gas, which was listed by rule, and the pair may react faster in another way. Against measurements on small molecules, ωB97M-V missed three of our five marks. Its reaction enthalpies are off by 7 kJ/mol on average (8%) in 27 cases with no transition metal, which passed, and by 20 (24%) in 14 with one, which missed. Its 16 rates of abstraction are off threefold on average, which passed. Its 12 other rates are off twentyfold, and their changes between like cases by 106%, which missed. The worst are its only two of transition metals: Ti(NMe2)4 with NH3 is ten million times too slow, for no known reason, and Fe(CO)4 with H2, which changes spin, 20,000 times too fast. Its 20 activation energies are off by 7 kJ/mol (42%), which missed. In that order CCSD(T), which lacks that Ti case, is off by 6%, 16%, elevenfold, eightfold and 21%. Four more cases have no calculated rate. Nearly all the rates are of silanes and germanes, and none is of Mo, W, Ru, Rh or Ir, nor of an exchange between centres, a silylation, an addition to an oxo or a transfer of O."], "members": [{"member": "SiH2(CH3)(N(CH3)2) + AlH3 → SiH3N(CH3)2 + AlH2(CH3)", "ωB97M-V": 2.8, "PW6B95-D3(BJ)": 1.2, "PBE0-D3(BJ)": 2.5, "r²SCAN-D4": 0.8}, {"member": "SiH2(CH3)(N(CH3)2) + BH3 → SiH3N(CH3)2 + BH2CH3", "ωB97M-V": -8.9, "PW6B95-D3(BJ)": -11.6, "PBE0-D3(BJ)": -11.6, "r²SCAN-D4": -11.8}, {"member": "SiH2(CH3)(N(CH3)2) + H2 → SiH3N(CH3)2 + CH4", "ωB97M-V": -10.1, "PW6B95-D3(BJ)": -13.1, "PBE0-D3(BJ)": -10.8, "r²SCAN-D4": -8.6}, {"member": "SiH2(CH3)(N(CH3)2) + SiH4 → SiH3N(CH3)2 + SiH3CH3", "ωB97M-V": 6.6, "PW6B95-D3(BJ)": 5.5, "PBE0-D3(BJ)": 6.0, "r²SCAN-D4": 6.2}], "agreement": {"margin": 4.0, "all methods": {"on_each_member's_sign": {"agree": 3, "disagree": 0, "too_close_to_tell": 1}, "on_each_pair's_order": {"agree": 4, "disagree": 0, "too_close_to_tell": 2}}, "PW6B95-D3(BJ) against ωB97M-V": {"on_each_member's_sign": {"agree": 3, "disagree": 0, "too_close_to_tell": 1}, "on_each_pair's_order": {"agree": 4, "disagree": 0, "too_close_to_tell": 2}, "mean_difference": -2.1, "mean_absolute_difference_as_percent_of_the_mean_size": 29.6, "mean_absolute_difference_in_changes_between_members_as_percent_of_their_mean_size": 11.0}, "PBE0-D3(BJ) against ωB97M-V": {"on_each_member's_sign": {"agree": 3, "disagree": 0, "too_close_to_tell": 1}, "on_each_pair's_order": {"agree": 4, "disagree": 0, "too_close_to_tell": 2}, "mean_difference": -1.07, "mean_absolute_difference_as_percent_of_the_mean_size": 15.1, "mean_absolute_difference_in_changes_between_members_as_percent_of_their_mean_size": 11.8}, "r²SCAN-D4 against ωB97M-V": {"on_each_member's_sign": {"agree": 3, "disagree": 0, "too_close_to_tell": 1}, "on_each_pair's_order": {"agree": 4, "disagree": 0, "too_close_to_tell": 2}, "mean_difference": -0.95, "mean_absolute_difference_as_percent_of_the_mean_size": 23.9, "mean_absolute_difference_in_changes_between_members_as_percent_of_their_mean_size": 23.9}}}, {"quantity": "the enthalpy of the fastest path's highest saddle over the free reactants at 298 K, in kJ/mol", "methods_and_checks": ["Single points in def2-TZVPD in PySCF, on ωB97X-D3(BJ) structures (or in a few cases ωB97X-V's) that the learned potential OrbMol-v2 proposed, with harmonic thermal terms. Each is one reaction of free molecules in the gas, which was listed by rule, and the pair may react faster in another way. Against measurements on small molecules, ωB97M-V missed three of our five marks. Its reaction enthalpies are off by 7 kJ/mol on average (8%) in 27 cases with no transition metal, which passed, and by 20 (24%) in 14 with one, which missed. Its 16 rates of abstraction are off threefold on average, which passed. Its 12 other rates are off twentyfold, and their changes between like cases by 106%, which missed. The worst are its only two of transition metals: Ti(NMe2)4 with NH3 is ten million times too slow, for no known reason, and Fe(CO)4 with H2, which changes spin, 20,000 times too fast. Its 20 activation energies are off by 7 kJ/mol (42%), which missed. In that order CCSD(T), which lacks that Ti case, is off by 6%, 16%, elevenfold, eightfold and 21%. Four more cases have no calculated rate. Nearly all the rates are of silanes and germanes, and none is of Mo, W, Ru, Rh or Ir, nor of an exchange between centres, a silylation, an addition to an oxo or a transfer of O."], "members": [{"member": "SiH2(CH3)(N(CH3)2) + AlH3 → SiH3N(CH3)2 + AlH2(CH3)", "ωB97M-V": 55.9, "PW6B95-D3(BJ)": 42.3, "PBE0-D3(BJ)": 39.2, "r²SCAN-D4": 37.1}, {"member": "SiH2(CH3)(N(CH3)2) + BH3 → SiH3N(CH3)2 + BH2CH3", "ωB97M-V": 24.6, "PW6B95-D3(BJ)": 15.1, "PBE0-D3(BJ)": 7.9, "r²SCAN-D4": 12.2}, {"member": "SiH2(CH3)(N(CH3)2) + H2 → SiH3N(CH3)2 + CH4", "ωB97M-V": 272.6, "PW6B95-D3(BJ)": 263.9, "PBE0-D3(BJ)": 251.3, "r²SCAN-D4": 252.5}, {"member": "SiH2(CH3)(N(CH3)2) + SiH4 → SiH3N(CH3)2 + SiH3CH3", "ωB97M-V": 258.9, "PW6B95-D3(BJ)": 243.1, "PBE0-D3(BJ)": 240.0, "r²SCAN-D4": 244.4}], "agreement": {"margin": 4.0, "all methods": {"on_each_member's_sign": {"agree": 4, "disagree": 0}, "on_each_pair's_order": {"agree": 6, "disagree": 0}}, "PW6B95-D3(BJ) against ωB97M-V": {"on_each_member's_sign": {"agree": 4, "disagree": 0}, "on_each_pair's_order": {"agree": 6, "disagree": 0}, "mean_difference": -11.9, "mean_absolute_difference_as_percent_of_the_mean_size": 7.8, "mean_absolute_difference_in_changes_between_members_as_percent_of_their_mean_size": 2.7}, "PBE0-D3(BJ) against ωB97M-V": {"on_each_member's_sign": {"agree": 4, "disagree": 0}, "on_each_pair's_order": {"agree": 6, "disagree": 0}, "mean_difference": -18.4, "mean_absolute_difference_as_percent_of_the_mean_size": 12.0, "mean_absolute_difference_in_changes_between_members_as_percent_of_their_mean_size": 1.7}, "r²SCAN-D4 against ωB97M-V": {"on_each_member's_sign": {"agree": 4, "disagree": 0}, "on_each_pair's_order": {"agree": 6, "disagree": 0}, "mean_difference": -16.4, "mean_absolute_difference_as_percent_of_the_mean_size": 10.8, "mean_absolute_difference_in_changes_between_members_as_percent_of_their_mean_size": 2.9}}}]}